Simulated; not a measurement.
{"formula": "BaAu2Te2", "space_group": "Pnma", "property": "band gap", "method": {"name": "HSE06, without phonons or spin–orbit coupling, but for the values that name the coupling", "program": "dft", "known_error": "In our tests on 27 semiconductors to which it gave under 1 eV, HSE06 missed the measured gap by 0.2 eV on average."}, "notes": ["The change that spin–orbit coupling makes to the gap is from HSE06 made self-consistent with it.", "In our tests on 16 gaps under 4 eV, HSE06 with the coupling was 0.2 eV narrower than measured on average, and it can be 1 eV narrower in an ionic crystal."], "caution": "The crystal's structure or ground state is in some doubt; see the notes after the results.", "values": {"band_gap_eV": 0.84, "gap_type": "direct", "valence_top_at": "Γ", "conduction_bottom_at": "Γ", "least_direct_gap_eV": 0.84, "band_gap_with_spin_orbit_eV": 0.67, "least_direct_gap_with_spin_orbit_eV": 0.67}, "structure": {"cell": {"a": 10.638, "b": 4.634, "c": 11.696}, "sites": [["Ba", "4c", 0.2307, 0.25, 0.1831], ["Au", "4c", 0.4025, 0.25, 0.8722], ["Au", "4c", 0.4201, 0.25, 0.4817], ["Te", "4c", 0.0493, 0.25, 0.8152], ["Te", "4c", 0.1647, 0.25, 0.4793]], "relaxed_in": "r²SCAN+rVV10", "starting_structure": "a guess, made by putting other elements into another crystal's structure, and relaxing or resizing it with learned potentials"}, "ground_state": {"method": "r²SCAN+rVV10", "program": "dft", "energy_above_hull_meV_per_atom": 52, "band_gap_eV": 0.48, "band_gap_with_spin_orbit_eV": 0.37, "magnetic_order": "none"}, "notes_on_the_results": {"notes": ["The coupling changes the ground state's gap by at most a third, and on average narrows its direct gaps by under a third of the least one, so the bands are taken not to be inverted by it.", "The remaining notes are on the crystal's structure and ground state.", "The ground state's band edges weren't searched for again with spin–orbit coupling, so its gap with that may be too wide."]}, "run_times": {"this_property": ["HSE06 single point (20 atoms, 32 k-points): 25 s on 32 vCPUs (Intel Xeon).", "HSE06 single point with band energies (20 atoms, 8 k-points, bands at 2 k-points): 17 s on 16 vCPUs (AMD EPYC).", "HSE06 single point with band energies (20 atoms, 20 k-points, bands at 2 k-points): 40 s on 32 vCPUs (Intel Xeon).", "HSE06+SOC single point (20 atoms, 20 k-points): 3.9 min on 32 vCPUs (Intel Xeon).", "Together these used 2.7 vCPU-hours."]}}